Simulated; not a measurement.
{"series": "Adsorption of H2S and the thiols, RSH, on bare Cu₂O(111)", "what_changes": "the group R", "about": "These values are gathered from the members' own records, and the series may have further members that aren't given here. A pair of members is compared in the methods that have both. The methods disagree on it if two put it in opposite orders, each by more than any stated margin, and it's otherwise too close to tell if one is within that margin. Signs are counted likewise. A percentage is null where the mean size is within the margin. Agreement between methods doesn't show that they're right.", "quantities": [{"quantity": "adsorption energy, in eV", "methods_and_checks": ["Plane-wave PAW DFT, with one adsorbate in a periodic slab's cell. A learned potential proposed the poses, r²SCAN+rVV10 relaxed the best, and the other functionals took its lowest structure, which they relaxed again on metals and left as it was elsewhere, so another form may be lower in them. Each value is for the lowest structure found in which the adsorbate stays whole, counted from the clean slab and the free adsorbate, and is negative for binding. A member that reacted in every start, or in effect in its lowest structure, is missing. Reactions weren't searched for and no barrier was calculated, so a member with no remark on a lower product may be only metastable too. Members can also differ in their cell, as each one's coverage shows, and unlike surfaces in their slab's thickness and in how fully they're ended."], "members": [{"member": "H2S", "note": "0.8 per nm²; S bonded to the surface's Cu at 2.16 Å; counted from a metastable form of the clean slab; its class is unchecked against measurements; its own record has a doubt", "r²SCAN+rVV10": -1.27, "rev-vdW-DF2": -1.2, "RPBE-D3": -1.27, "HSE06-D3": -1.35, "ωB97M-V": -1.3}, {"member": "MeSH", "note": "0.8 per nm²; S bonded to the surface's Cu at 2.16 Å; counted from another form of the clean slab, 0.12 eV below its first in r²SCAN+rVV10; its class is unchecked against measurements", "r²SCAN+rVV10": -1.56, "rev-vdW-DF2": -1.41, "RPBE-D3": -1.59, "HSE06-D3": -1.69, "ωB97M-V": -1.63}, {"member": "EtSH", "note": "0.8 per nm²; S bonded to the surface's Cu at 2.15 Å; counted from a metastable form of the clean slab; its class is unchecked against measurements; its own record has a doubt", "r²SCAN+rVV10": -1.65, "rev-vdW-DF2": -1.51, "RPBE-D3": -1.65, "HSE06-D3": -1.78, "ωB97M-V": -1.71}, {"member": "BuSH", "note": "0.8 per nm²; S bonded to the surface's Cu at 2.16 Å; counted from another form of the clean slab, 0.11 eV below its first in r²SCAN+rVV10; its class is unchecked against measurements", "r²SCAN+rVV10": -1.83, "rev-vdW-DF2": -1.59, "RPBE-D3": -1.96, "HSE06-D3": -2.0, "ωB97M-V": -1.89}, {"member": "HexSH", "note": "0.8 per nm²; S bonded to the surface's Cu at 2.16 Å, hydrogen-bonded; counted from another form of the clean slab, 0.10 eV below its first in r²SCAN+rVV10; its class is unchecked against measurements", "r²SCAN+rVV10": -2.12, "rev-vdW-DF2": -1.79, "RPBE-D3": -2.19, "HSE06-D3": -2.34, "ωB97M-V": -2.23}, {"member": "PhSH", "note": "0.8 per nm²; S bonded to the surface's Cu at 2.17 Å; counted from another form of the clean slab, 0.11 eV below its first in r²SCAN+rVV10; its class is unchecked against measurements", "r²SCAN+rVV10": -1.8, "rev-vdW-DF2": -1.55, "RPBE-D3": -1.87, "HSE06-D3": -2.03, "ωB97M-V": -1.9}], "agreement": {"margin": 0.05, "all methods": {"on_each_member's_sign": {"agree": 6, "disagree": 0}, "on_each_pair's_order": {"agree": 13, "disagree": 0, "too_close_to_tell": 2}}, "rev-vdW-DF2 against r²SCAN+rVV10": {"on_each_member's_sign": {"agree": 6, "disagree": 0}, "on_each_pair's_order": {"agree": 13, "disagree": 0, "too_close_to_tell": 2}, "mean_difference": 0.197, "mean_absolute_difference_as_percent_of_the_mean_size": 11.5, "mean_absolute_difference_in_changes_between_members_as_percent_of_their_mean_size": 33.0}, "RPBE-D3 against r²SCAN+rVV10": {"on_each_member's_sign": {"agree": 6, "disagree": 0}, "on_each_pair's_order": {"agree": 14, "disagree": 0, "too_close_to_tell": 1}, "mean_difference": -0.05, "mean_absolute_difference_as_percent_of_the_mean_size": 2.9, "mean_absolute_difference_in_changes_between_members_as_percent_of_their_mean_size": 17.3}, "HSE06-D3 against r²SCAN+rVV10": {"on_each_member's_sign": {"agree": 6, "disagree": 0}, "on_each_pair's_order": {"agree": 14, "disagree": 0, "too_close_to_tell": 1}, "mean_difference": -0.16, "mean_absolute_difference_as_percent_of_the_mean_size": 9.4, "mean_absolute_difference_in_changes_between_members_as_percent_of_their_mean_size": 20.3}, "ωB97M-V against r²SCAN+rVV10": {"on_each_member's_sign": {"agree": 6, "disagree": 0}, "on_each_pair's_order": {"agree": 14, "disagree": 0, "too_close_to_tell": 1}, "mean_difference": -0.0717, "mean_absolute_difference_as_percent_of_the_mean_size": 4.2, "mean_absolute_difference_in_changes_between_members_as_percent_of_their_mean_size": 10.2}}}]}